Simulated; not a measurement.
{"subject": "Diffusion of Ni along the Σ3 (112)[1-10] symmetric tilt boundary of Al (fcc)", "series": ["Solutes and the host's own atoms diffusing along the Σ3 (112)[1-10] symmetric tilt boundary of Al (fcc), in which the moving element changes", "Diffusion of Ni along grain boundaries of Al (fcc), in which the boundary changes", "Diffusion of Ni along the Σ3 (112)[1-10] symmetric tilt boundary of metals, in which the host changes"], "method": "Plane-wave PAW r²SCAN, at a cutoff of 480 eV, with no spin–orbit coupling, zero-point energy, tunnelling or entropy. The periodic cell has 128 sites and one defect, 8.9 Å from its images. Its size is fixed, as are the atoms at its second boundary, 13.4 Å away. The perfect crystal's cell has 108 sites, and meshes that are about as dense. A learned potential proposed the defect's forms and the hops between them, some of several atoms at once, within about 4.5 Å of the boundary. An optimiser of ours then relaxed on r²SCAN's forces the forms that might be lowest, and the forms and saddles of the lowest routes, aiming at 0.03 eV/Å, on 4 k-points and with a Gaussian smearing of 0.25 eV. It passed by those of the host's hops that the potential, corrected by the case's DFT results, put about 0.3 eV or more under their route's top. Hops in which atoms pass from site to site in a ring round the cell were left out. Each relaxed hop was traced from end to end, in steps that move no atom by more than about 1 Å, so a short one may have no points but its ends and its top. No frequencies were calculated. Each energy is a single point on 26 k-points, with a search for lower electronic states, extrapolated from a smearing of 0.15 eV. There the program solves a few k-points and interpolates to the rest, and the search's trials take a coarser mesh. The other methods are such single points on r²SCAN's deciding structures, on 26 k-points, scaled to their own volume of Al: PBEsol (360 eV, lengths × 1.0048) and RPBE (360 eV, lengths × 1.0177). Lengths, charges and moments are r²SCAN's. A route is a chain of hops that carries Ni on without end, at least partly along the named direction, and its migration barrier is its highest point over that defect's lowest form. A guest and its vacancy or extra atom travel together, within about half the cell's width, so routes on which they part are left out. Each activation energy counts from the lowest state in its own cell, so where the boundary binds the mover it can have a higher one than the crystal and still carry more. An activation energy adds the cost of forming that defect from the lowest state of Ni in the same cell, with the host's atoms taken from or given to the perfect crystal.", "known_errors": "In random cases without a gap, a second search, twice as hard and on another potential, changed the easiest direction's value by 0.03 eV on average (2% of the mean value), and by over 0.1 eV in 4 of 32, and the other direction's by 0.02 eV on average (1% of the mean value), and by over 0.1 eV in 3 of 32. In tests, mostly of metals' grain boundaries, a new search in a cell of about twice the area changed the easiest direction's value by 0.15 eV on average (8% of the mean value), and by over 0.1 eV in 7 of 12, and the other direction's by 0.13 eV on average (6% of the mean value), and by over 0.1 eV in 3 of 11. One ordered boundary or interface at 0 K isn't a real one, which is more disordered and has many routes.", "lab_check": "This sort missed its lab check, of activation energies in metals. Differences between guests in one metal were off by 0.41 eV, or 148% of their measured size. Differences between metals' self-diffusion were off by 0.50 eV, or 54% of their measured size. Most guests' measurements are of the triple product, which includes segregation, and were compared with the route's top over the guest in the perfect crystal. The median of three of our higher-energy boundaries stood for a polycrystal. Each was taken in its easiest direction, though a real polycrystal needs the harder ones too.", "clean_boundary": {"method": "r²SCAN", "crystal": "fcc", "sigma": 3, "disorientation_deg": 60.0, "energy_J_m2": 0.508, "excess_volume_A": 0.34, "work_of_separation_J_m2": 1.65, "roomiest_hole_radius_A": 2.2, "roomiest_hole_radius_in_the_bulk_A": 2.0, "repeat_in_coincidence_cells": 1, "found_by": "A search of 2,424 trials on interatomic potentials, ranked by the learned PET-MAD, varied the grains' slide, the boundary's number of atoms and its repeat, at the crystal's composition. r²SCAN relaxed the lowest candidates, and this is the lowest of those that ended soundly, or the simplest that ties with it."}, "doubts": ["Some of these results are doubtful; see the notes after them."], "in_the_perfect_crystal": [{"defect": "Ni on a site", "searched": {"PET-MAD": {"starts": 5, "forms": 1}, "r²SCAN": {"forms": 1}}, "forms": [{"form": "A", "Ni": {"neighbours_A": {"Al": [2.74, 2.75, 2.75, 2.75, 2.75, 2.75, 2.75, 2.75, 2.76, 2.76, 2.76, 2.76]}, "next_atom_beyond_those_A": 4.0, "Voronoi_volume_A3": 14.7, "from_the_nearest_Al_site_A": 0.01, "moment_muB": -0.0}, "over_the_lowest_form_eV": {"r²SCAN": 0.0}}], "lowest_form_over_the_lowest_state_of_Ni_here_eV": {"r²SCAN": 0.0, "PBEsol": 0.0, "RPBE": 0.0}}, {"defect": "Ni in place of Al, with one Al vacancy", "searched": {"PET-MAD": {"starts": 20, "forms": 4, "paths": 6}, "r²SCAN": {"forms": 4, "paths": 1}}, "forms": [{"form": "A", "Ni": {"neighbours_A": {"Al": [2.61, 2.66, 2.66, 2.67, 2.68, 2.74, 2.75, 2.75, 2.75, 2.76, 2.78]}, "next_atom_beyond_those_A": 3.9, "Voronoi_volume_A3": 14.9, "from_the_nearest_Al_site_A": 0.16, "moment_muB": -0.0}, "emptiest_Al_site_before_it_was_emptied": {"neighbours_A": {"Al": [2.82, 2.82, 2.82, 2.82, 2.82, 2.82, 2.82, 2.82, 2.82, 2.82, 2.82, 2.82]}, "next_atom_beyond_those_A": 3.99, "Voronoi_volume_A3": 15.9}, "nearest_atom_to_that_site_now_A": 2.67, "Ni_to_that_A": 2.98, "over_the_lowest_form_eV": {"r²SCAN": 0.0}}, {"form": "B", "Ni": {"neighbours_A": {"Al": [2.72, 2.72, 2.73, 2.73, 2.73, 2.75, 2.76, 2.77, 2.77, 2.78, 2.78, 2.81]}, "next_atom_beyond_those_A": 3.97, "Voronoi_volume_A3": 14.8, "from_the_nearest_Al_site_A": 0.05, "moment_muB": 0.0}, "emptiest_Al_site_before_it_was_emptied": {"neighbours_A": {"Al": [2.82, 2.82, 2.82, 2.82, 2.82, 2.82, 2.82, 2.82, 2.82, 2.82, 2.82, 2.82]}, "next_atom_beyond_those_A": 3.99, "Voronoi_volume_A3": 15.9}, "nearest_atom_to_that_site_now_A": 2.78, "Ni_to_that_A": 5.6, "over_the_lowest_form_eV": {"r²SCAN": 0.02}}], "lowest_form_over_the_lowest_state_of_Ni_here_eV": {"r²SCAN": 0.74, "PBEsol": 0.74, "RPBE": 0.63}, "main_hops": [{"hop": 1, "between_forms": ["A", "A"], "atoms_that_move_A": [["Ni", 3.14]], "Ni_at_the_top": {"neighbours_A": {"Al": [2.32, 2.32, 2.5, 2.5, 2.56, 2.56]}, "next_atom_beyond_those_A": 3.52, "Voronoi_volume_A3": 17.4, "moment_muB": 0.0}, "top_over_its_two_ends_eV": {"r²SCAN": [1.01, 1.01]}, "top_over_the_lowest_form_eV": {"r²SCAN": 1.01}}], "lowest_route_in_any_direction": {"hops_in_a_repeat": 4, "repeat_A": 2.83, "highest_hop": 1, "migration_barrier_eV": {"r²SCAN": 1.01, "PBEsol": 0.89, "RPBE": 0.81}}}, {"defect": "Ni as an interstitial, or on a site beside an interstitial Al atom", "searched": {"PET-MAD": {"starts": 39, "forms": 8, "paths": 23}, "r²SCAN": {"forms": 1, "paths": 1}}, "forms": [{"form": "A", "Ni": {"neighbours_A": {"Al": [2.25, 2.25, 2.25, 2.25, 2.26, 2.26]}, "next_atom_beyond_those_A": 3.46, "Voronoi_volume_A3": 11.4, "from_the_nearest_Al_site_A": 1.98, "moment_muB": 0.0}, "over_the_lowest_form_eV": {"r²SCAN": 0.0}}], "lowest_form_over_the_lowest_state_of_Ni_here_eV": {"r²SCAN": 1.17, "PBEsol": 0.83, "RPBE": 0.89}, "main_hops": [{"hop": 1, "between_forms": ["A", "A"], "atoms_that_move_A": [["Ni", 2.81]], "Ni_at_the_top": {"neighbours_A": {"Al": [2.14, 2.14, 2.43, 2.43, 2.43, 2.43]}, "next_atom_beyond_those_A": 3.04, "Voronoi_volume_A3": 12.0, "moment_muB": 0.0}, "top_over_its_two_ends_eV": {"r²SCAN": [1.09, 1.09]}, "top_over_the_lowest_form_eV": {"r²SCAN": 1.09}}], "lowest_route_in_any_direction": {"hops_in_a_repeat": 1, "repeat_A": 2.83, "highest_hop": 1, "migration_barrier_eV": {"r²SCAN": 1.09, "PBEsol": 1.0, "RPBE": 0.93}}}], "at_the_boundary": [{"defect": "Ni on a site", "searched": {"PET-MAD": {"starts": 26, "forms": 8}, "r²SCAN": {"forms": 1}}, "forms": [{"form": "A", "Ni": {"height_A": 1.7, "neighbours_A": {"Al": [2.58, 2.58, 2.63, 2.64, 2.65, 2.66, 2.66, 2.69, 2.69, 2.82, 2.82]}, "next_atom_beyond_those_A": 3.82, "Voronoi_volume_A3": 13.9, "from_the_nearest_Al_site_A": 0.03, "moment_muB": -0.0}, "over_the_lowest_form_eV": {"r²SCAN": 0.0}}], "lowest_form_over_the_lowest_state_of_Ni_here_eV": {"r²SCAN": 0.25, "PBEsol": 0.24, "RPBE": 0.2}}, {"defect": "Ni in place of Al, with one Al vacancy", "searched": {"PET-MAD": {"starts": 210, "forms": 250, "paths": 872}, "r²SCAN": {"forms": 24, "paths": 9, "further_tops_looked_at": 25}}, "forms": [{"form": "A", "Ni": {"height_A": 1.7, "neighbours_A": {"Al": [2.52, 2.55, 2.57, 2.58, 2.6, 2.61, 2.63, 2.66, 2.67, 2.69]}, "next_atom_beyond_those_A": 3.78, "Voronoi_volume_A3": 13.6, "from_the_nearest_Al_site_A": 0.09, "moment_muB": -0.0}, "emptiest_Al_site_before_it_was_emptied": {"height_A": 1.68, "neighbours_A": {"Al": [2.7, 2.7, 2.75, 2.75, 2.76, 2.77, 2.77, 2.81, 2.81, 2.82, 2.82]}, "next_atom_beyond_those_A": 3.82, "Voronoi_volume_A3": 15.6}, "nearest_atom_to_that_site_now_A": 2.49, "Ni_to_that_A": 2.92, "over_the_lowest_form_eV": {"r²SCAN": 0.0}}, {"form": "B", "Ni": {"height_A": 0.75, "neighbours_A": {"Al": [2.53, 2.56, 2.57, 2.58, 2.59, 2.62, 2.63, 2.67, 2.67, 2.69]}, "next_atom_beyond_those_A": 3.77, "Voronoi_volume_A3": 13.6, "from_the_nearest_Al_site_A": 0.76, "moment_muB": -0.0}, "emptiest_Al_site_before_it_was_emptied": {"height_A": 0.5, "neighbours_A": {"Al": [2.7, 2.7, 2.78, 2.79, 2.79, 2.8, 2.8, 2.82, 2.82, 3.14, 3.14]}, "next_atom_beyond_those_A": 3.92, "Voronoi_volume_A3": 17.1}, "nearest_atom_to_that_site_now_A": 2.01, "Ni_to_that_A": 3.02, "host_atoms_well_off_their_sites": 8, "over_the_lowest_form_eV": {"r²SCAN": 0.01}}, {"form": "C", "Ni": {"height_A": 0.62, "neighbours_A": {"Al": [2.51, 2.52, 2.53, 2.53, 2.54, 2.55, 2.58, 2.6, 2.95]}, "next_atom_beyond_those_A": 3.4, "Voronoi_volume_A3": 14.2, "from_the_nearest_Al_site_A": 0.32, "moment_muB": -0.0}, "emptiest_Al_site_before_it_was_emptied": {"height_A": 0.5, "neighbours_A": {"Al": [2.7, 2.7, 2.78, 2.79, 2.79, 2.8, 2.8, 2.82, 2.82, 3.14, 3.14]}, "next_atom_beyond_those_A": 3.92, "Voronoi_volume_A3": 17.1}, "nearest_atom_to_that_site_now_A": 2.18, "Ni_to_that_A": 3.02, "host_atoms_well_off_their_sites": 1, "over_the_lowest_form_eV": {"r²SCAN": 0.39}}, {"form": "D", "Ni": {"height_A": 0.89, "neighbours_A": {"Al": [2.41, 2.48, 2.5, 2.54, 2.54, 2.55, 2.56, 2.59, 3.0]}, "next_atom_beyond_those_A": 3.7, "Voronoi_volume_A3": 13.7, "from_the_nearest_Al_site_A": 0.59, "Bader_charge_e": -2.76, "moment_muB": -0.0}, "emptiest_Al_site_before_it_was_emptied": {"height_A": 0.65, "neighbours_A": {"Al": [2.79, 2.81, 2.81, 2.82, 2.82, 2.82, 2.82, 2.85, 2.86, 2.86, 3.14]}, "next_atom_beyond_those_A": 3.97, "Voronoi_volume_A3": 17.3}, "nearest_atom_to_that_site_now_A": 1.68, "Ni_to_that_A": 3.1, "host_atoms_well_off_their_sites": 1, "over_the_lowest_form_eV": {"r²SCAN": 0.6}}, {"form": "E", "Ni": {"height_A": 0.68, "neighbours_A": {"Al": [2.32, 2.32, 2.34, 2.36, 2.4, 2.46, 2.54]}, "next_atom_beyond_those_A": 3.12, "Voronoi_volume_A3": 13.4, "from_the_nearest_Al_site_A": 1.98, "moment_muB": 0.0}, "emptiest_Al_site_before_it_was_emptied": {"height_A": 1.14, "neighbours_A": {"Al": [2.8, 2.8, 2.82, 2.82, 2.82, 2.82, 2.84, 2.84, 2.9, 2.9, 2.92]}, "next_atom_beyond_those_A": 3.69, "Voronoi_volume_A3": 17.3}, "nearest_atom_to_that_site_now_A": 2.58, "Ni_to_that_A": 3.37, "over_the_lowest_form_eV": {"r²SCAN": 0.93}}, {"form": "F", "Ni": {"height_A": 0.6, "neighbours_A": {"Al": [2.34, 2.37, 2.38, 2.44, 2.5, 2.5, 2.65]}, "next_atom_beyond_those_A": 3.43, "Voronoi_volume_A3": 15.3, "from_the_nearest_Al_site_A": 1.88, "moment_muB": -0.0}, "emptiest_Al_site_before_it_was_emptied": {"height_A": 0.5, "neighbours_A": {"Al": [2.7, 2.7, 2.78, 2.79, 2.79, 2.8, 2.8, 2.82, 2.82, 3.14, 3.14]}, "next_atom_beyond_those_A": 3.92, "Voronoi_volume_A3": 17.1}, "nearest_atom_to_that_site_now_A": 1.92, "Ni_to_that_A": 1.92, "host_atoms_well_off_their_sites": 1, "over_the_lowest_form_eV": {"r²SCAN": 0.94}}], "lowest_form_over_the_lowest_state_of_Ni_here_eV": {"r²SCAN": 0.55, "PBEsol": 0.55, "RPBE": 0.47}, "main_hops": [{"hop": 1, "between_forms": ["C", "F"], "atoms_that_move_A": [["Ni", 1.92]], "Ni_at_the_top": {"height_A": 0.6, "neighbours_A": {"Al": [2.35, 2.35, 2.42, 2.5, 2.51, 2.61, 2.76]}, "next_atom_beyond_those_A": 3.12, "Voronoi_volume_A3": 15.0, "Bader_charge_e": -2.6, "moment_muB": -0.0}, "top_over_its_two_ends_eV": {"r²SCAN": [0.69, 0.15]}, "top_over_the_lowest_form_eV": {"r²SCAN": 1.09}}, {"hop": 2, "between_forms": ["one that isn't listed", "one that isn't listed"], "atoms_that_move_A": [["Ni", 1.65], ["Al", 0.92]], "Ni_at_the_top": {"height_A": 0.09, "neighbours_A": {"Al": [2.39, 2.41, 2.48, 2.55, 2.59, 2.72, 2.93]}, "next_atom_beyond_those_A": 3.1, "Voronoi_volume_A3": 16.1, "moment_muB": -0.0}, "top_over_the_lowest_form_eV": {"r²SCAN": 1.25}}, {"hop": 3, "between_forms": ["one that isn't listed", "one that isn't listed"], "atoms_that_move_A": [["Al", 1.07]], "Al_at_the_top": {"height_A": 0.23, "neighbours_A": {"Ni": [2.41], "Al": [2.59, 2.72, 2.88, 2.92, 2.94, 2.98, 3.0, 3.02]}, "next_atom_beyond_those_A": 3.31, "Voronoi_volume_A3": 19.4, "moment_muB": 0.0}, "top": "Its higher end, as no barrier was found between the two.", "top_over_the_lowest_form_eV": {"r²SCAN": 1.25}}, {"hop": 4, "between_forms": ["one that isn't listed", "one that isn't listed"], "atoms_that_move_A": [["Al", 1.86], ["Al", 1.41]], "Al_at_the_top": {"height_A": 0.26, "neighbours_A": {"Ni": [2.33], "Al": [2.57, 2.81, 2.82, 2.82, 2.86, 2.89]}, "next_atom_beyond_those_A": 3.25, "Voronoi_volume_A3": 19.7, "Bader_charge_e": 0.49, "moment_muB": 0.0}, "top_over_the_lowest_form_eV": {"r²SCAN": 1.29}}, {"hop": 5, "between_forms": ["E", "D"], "atoms_that_move_A": [["Ni", 2.64], ["Al", 2.54], ["Al", 1.26]], "Ni_at_the_top": {"height_A": 0.79, "neighbours_A": {"Al": [2.34, 2.35, 2.41, 2.49, 2.53, 2.53, 2.58, 2.66]}, "next_atom_beyond_those_A": 3.34, "Voronoi_volume_A3": 13.8, "moment_muB": -0.0}, "top_over_its_two_ends_eV": {"r²SCAN": [0.41, 0.74]}, "top_over_the_lowest_form_eV": {"r²SCAN": 1.34}}], "lowest_route_along_[1-10]": {"hops_in_a_repeat": 3, "repeat_A": {"[1-10]": 2.82, "[11-1]": 0.0}, "highest_hop": 1, "migration_barrier_eV": {"r²SCAN": 1.09, "PBEsol": 1.04, "RPBE": 0.92}}, "lowest_route_along_[11-1]": {"hops_in_a_repeat": 13, "repeat_A": {"[1-10]": 2.82, "[11-1]": 6.92}, "highest_hop": 5, "migration_barrier_eV": {"r²SCAN": 1.34, "PBEsol": 1.32, "RPBE": 1.15}}}, {"defect": "Ni as an interstitial, or on a site beside an interstitial Al atom", "searched": {"PET-MAD": {"starts": 163, "forms": 60, "paths": 601}, "r²SCAN": {"forms": 11, "paths": 14, "further_tops_looked_at": 20}}, "forms": [{"form": "A", "Ni": {"height_A": 0.64, "neighbours_A": {"Al": [2.32, 2.35, 2.36, 2.41, 2.41, 2.53, 2.54, 2.54]}, "next_atom_beyond_those_A": 3.37, "Voronoi_volume_A3": 12.2, "from_the_nearest_Al_site_A": 1.94, "moment_muB": 0.0}, "over_the_lowest_form_eV": {"r²SCAN": 0.0}}, {"form": "B", "Ni": {"height_A": 0.41, "neighbours_A": {"Al": [2.35, 2.35, 2.36, 2.37, 2.37, 2.48, 2.48, 2.62]}, "next_atom_beyond_those_A": 3.22, "Voronoi_volume_A3": 11.8, "from_the_nearest_Al_site_A": 2.02, "moment_muB": 0.0}, "over_the_lowest_form_eV": {"r²SCAN": 0.04}}, {"form": "C", "Ni": {"height_A": 2.93, "neighbours_A": {"Al": [2.29, 2.37, 2.44, 2.48, 2.59, 2.61, 2.68, 2.78, 2.86]}, "next_atom_beyond_those_A": 3.14, "Voronoi_volume_A3": 13.2, "from_the_nearest_Al_site_A": 0.83, "moment_muB": -0.0}, "Al_atom_farthest_off_a_site": {"height_A": 0.87, "neighbours_A": {"Ni": [2.29], "Al": [2.58, 2.61, 2.67, 2.72, 2.78, 2.89, 2.95, 2.97]}, "next_atom_beyond_those_A": 3.09, "Voronoi_volume_A3": 15.7, "from_the_nearest_Al_site_A": 1.47}, "Ni_to_that_A": 2.29, "host_atoms_well_off_their_sites": 1, "over_the_lowest_form_eV": {"r²SCAN": 0.77}}, {"form": "D", "Ni": {"height_A": 2.39, "neighbours_A": {"Al": [2.55, 2.55, 2.56, 2.57, 2.58, 2.58, 2.63, 2.73, 2.85, 2.99, 3.08]}, "next_atom_beyond_those_A": 3.71, "Voronoi_volume_A3": 14.1, "from_the_nearest_Al_site_A": 0.39, "moment_muB": -0.0}, "Al_atom_farthest_off_a_site": {"height_A": 0.54, "neighbours_A": {"Al": [2.5, 2.51, 2.66, 2.66, 2.73, 2.75, 2.75, 2.85, 2.95, 3.25]}, "next_atom_beyond_those_A": 3.77, "Voronoi_volume_A3": 15.8, "from_the_nearest_Al_site_A": 1.81}, "Ni_to_that_A": 4.32, "host_atoms_well_off_their_sites": 1, "over_the_lowest_form_eV": {"r²SCAN": 1.33}}], "lowest_form_over_the_lowest_state_of_Ni_here_eV": {"r²SCAN": 0.0, "PBEsol": 0.0, "RPBE": 0.0}, "main_hops": [{"hop": 1, "between_forms": ["C", "C"], "atoms_that_move_A": [["Ni", 2.82], ["Al", 1.64], ["Al", 1.54]], "Ni_at_the_top": {"height_A": 3.06, "neighbours_A": {"Al": [2.24, 2.33, 2.35, 2.35, 2.44, 2.45, 2.53]}, "next_atom_beyond_those_A": 3.28, "Voronoi_volume_A3": 12.5, "moment_muB": 0.0}, "top_over_its_two_ends_eV": {"r²SCAN": [0.18, 0.18]}, "top_over_the_lowest_form_eV": {"r²SCAN": 0.94}}, {"hop": 2, "between_forms": ["one that isn't listed", "one that isn't listed"], "atoms_that_move_A": [["Al", 2.48], ["Al", 2.39], ["Al", 1.33], ["Al", 1.16]], "Al_at_the_top": {"height_A": 0.1, "neighbours_A": {"Al": [2.5, 2.57, 2.6, 2.63, 2.71, 2.74, 2.77, 3.08, 3.09, 3.14]}, "next_atom_beyond_those_A": 3.71, "Voronoi_volume_A3": 16.0, "moment_muB": 0.0}, "top_over_the_lowest_form_eV": {"r²SCAN": 1.56}}, {"hop": 3, "between_forms": ["A", "one that isn't listed"], "atoms_that_move_A": [["Ni", 2.13], ["Al", 1.95], ["Al", 1.53], ["Al", 1.52], ["Al", 0.85], ["Al", 0.85]], "Ni_at_the_top": {"height_A": 0.84, "neighbours_A": {"Al": [2.34, 2.4, 2.4, 2.51, 2.51, 2.61, 2.65, 2.65]}, "next_atom_beyond_those_A": 3.41, "Voronoi_volume_A3": 13.4, "moment_muB": -0.0}, "top_over_the_lowest_form_eV": {"r²SCAN": 1.58}}, {"hop": 4, "between_forms": ["B", "D"], "atoms_that_move_A": [["Ni", 2.42], ["Al", 2.36], ["Al", 2.01], ["Al", 0.98]], "Ni_at_the_top": {"height_A": 1.81, "neighbours_A": {"Al": [2.34, 2.36, 2.37, 2.42, 2.63, 2.71, 2.75, 2.75, 2.85]}, "next_atom_beyond_those_A": 3.49, "Voronoi_volume_A3": 13.6, "moment_muB": -0.0}, "top_over_its_two_ends_eV": {"r²SCAN": [1.55, 0.26]}, "top_over_the_lowest_form_eV": {"r²SCAN": 1.59}}, {"hop": 5, "between_forms": ["one that isn't listed", "one that isn't listed"], "atoms_that_move_A": [["Al", 2.59], ["Al", 2.41], ["Al", 1.31], ["Al", 1.18]], "Al_at_the_top": {"height_A": 0.24, "neighbours_A": {"Al": [2.47, 2.53, 2.61, 2.62, 2.67, 2.75, 2.8, 2.82]}, "next_atom_beyond_those_A": 3.42, "Voronoi_volume_A3": 16.1, "moment_muB": -0.0}, "top_over_the_lowest_form_eV": {"r²SCAN": 1.59}}], "lowest_route_along_[1-10]": {"hops_in_a_repeat": 1, "repeat_A": {"[1-10]": 2.82, "[11-1]": 0.0}, "highest_hop": 1, "migration_barrier_eV": {"r²SCAN": 0.94, "PBEsol": 0.73, "RPBE": 0.71}}, "lowest_route_along_[11-1]": {"hops_in_a_repeat": 10, "repeat_A": {"[1-10]": 2.82, "[11-1]": 6.92}, "highest_hop": 5, "migration_barrier_eV": {"r²SCAN": 1.59, "PBEsol": 1.43, "RPBE": 1.29}}}], "result": {"in the perfect crystal": {"carried_in_r²SCAN_by": "Ni in place of Al, with one Al vacancy", "activation_energy_eV": {"r²SCAN": 1.75, "PBEsol": 1.63, "RPBE": 1.44}}, "along [1-10]": {"carried_in_r²SCAN_by": "Ni as an interstitial, or on a site beside an interstitial Al atom", "activation_energy_eV": {"r²SCAN": 0.94, "PBEsol": 0.73, "RPBE": 0.71}}, "along [11-1]": {"carried_in_r²SCAN_by": "Ni as an interstitial, or on a site beside an interstitial Al atom", "activation_energy_eV": {"r²SCAN": 1.59, "PBEsol": 1.43, "RPBE": 1.29}}, "segregation_energy_eV_negative_if_bound": {"r²SCAN": -0.64, "PBEsol": -0.64, "RPBE": -0.54}, "easiest_top_over_the_lowest_state_in_the_perfect_crystal_eV": {"r²SCAN": 0.31, "PBEsol": 0.09, "RPBE": 0.17}, "easiest_direction_less_the_perfect_crystal_eV": {"r²SCAN": -0.81, "PBEsol": -0.9, "RPBE": -0.74}, "agreement": "The methods agree on the sign. In r²SCAN, PBEsol and RPBE the activation energy is lower along the boundary. They span 0.16 eV, or 18% of the largest.", "with_the_segregation_energy_counted": {"about": "That difference plus the segregation energy is the change in the activation energy of the flux of Ni, while it's dilute and in equilibrium with the perfect crystal. A strongly bound one soon fills its sites, and then gains less.", "easiest_direction_less_the_perfect_crystal_eV": {"r²SCAN": -1.44, "PBEsol": -1.54, "RPBE": -1.27}, "agreement": "The methods agree on the sign. In r²SCAN, PBEsol and RPBE that flux has a lower activation energy along the boundary. They span 0.27 eV, or 18% of the largest."}, "log10_rates": {"about": "The common logarithm of (kT/h) exp(−E/kT), per second, with that activation energy as E. The prefactor is assumed, and entropies and correlation are left out, so it may be off by a few powers of ten.", "at_100_C": {"easiest direction": {"r²SCAN": 0.2, "PBEsol": 3.0, "RPBE": 3.3, "spread": 3.1}, "perfect crystal": {"r²SCAN": -10.7, "PBEsol": -9.1, "RPBE": -6.6, "spread": 4.1}}, "at_400_C": {"easiest direction": {"r²SCAN": 6.1, "PBEsol": 7.7, "RPBE": 7.8, "spread": 1.7}, "perfect crystal": {"r²SCAN": 0.0, "PBEsol": 0.9, "RPBE": 2.4, "spread": 2.4}}}}, "structures": {"of": "Ni as an interstitial, or on a site beside an interstitial Al atom, at the boundary, relaxed in r²SCAN", "cell_A": [[5.6493, 6.9189, 0.0], [-5.6493, 6.9189, 0.0], [0.0, 0.0, 26.7754]], "boundary_at_z_A": 13.39, "symbols": "Al Al Al Al Al Al Al Al Al Al Al Al Al Al Al Al Al Al Al Al Al Al Al Al Al Al Al Al Al Al Al Al Al Al Al Al Al Al Al Al Al Al Al Al Al Al Al Al Al Al Al Al Al Al Al Al Al Al Al Al Al Al Al Al Al Al Al Al Al Al Al Al Al Al Al Al Al Al Al Al Al Al Al Al Al Al Al Al Al Al Al Al Al Al Al Al Al Al Al Al Al Al Al Al Al Al Al Al Al Al Al Al Al Al Al Al Al Al Al Al Al Al Al Al Al Al Al Al Ni", "lowest_form_A": [[-0.71, 11.77, 0.65], [-2.12, 9.58, 1.68], [-2.12, 13.43, 25.64], [-0.71, 8.85, 26.27], [2.12, 4.85, 0.65], [0.71, 2.66, 1.68], [0.71, 6.51, 25.64], [2.12, 1.93, 26.27], [2.12, 11.77, 0.65], [0.71, 9.58, 1.68], [0.71, 13.43, 25.64], [2.12, 8.85, 26.27], [4.94, 11.77, 0.65], [3.53, 9.58, 1.68], [3.53, 13.43, 25.64], [4.94, 8.85, 26.27], [-0.71, 7.25, 2.16], [-2.12, 11.94, 3.12], [-0.71, 9.63, 4.03], [-2.12, 7.32, 4.7], [-0.71, 11.97, 5.57], [-2.13, 9.66, 6.42], [-0.71, 7.36, 7.17], [-2.13, 11.98, 8.0], [-0.72, 9.68, 8.84], [-2.12, 7.38, 9.62], [-0.72, 11.99, 10.4], [-2.12, 9.72, 11.27], [-0.72, 7.44, 12.1], [-2.21, 11.97, 12.85], [-2.14, 8.87, 14.04], [-0.73, 11.13, 15.02], [-0.73, 8.75, 16.52], [-2.14, 11.05, 17.43], [-0.72, 13.39, 18.23], [-2.12, 8.77, 19.01], [-0.72, 11.09, 19.85], [-2.13, 13.41, 20.67], [-0.71, 8.8, 21.46], [-2.12, 11.12, 22.29], [-0.71, 13.43, 23.13], [-2.12, 8.82, 23.88], [-0.7, 11.14, 24.71], [2.12, 0.33, 2.16], [0.7, 5.02, 3.12], [2.12, 2.71, 4.03], [0.7, 0.41, 4.7], [2.11, 5.04, 5.56], [0.7, 2.74, 6.43], [2.12, 0.44, 7.16], [0.69, 5.06, 8.01], [2.11, 2.77, 8.86], [0.72, 0.47, 9.6], [2.1, 5.09, 10.44], [0.7, 2.82, 11.35], [2.14, 0.51, 12.06], [0.68, 5.18, 12.92], [0.68, 1.74, 14.08], [2.04, 4.09, 15.01], [0.65, 6.45, 15.65], [2.1, 1.82, 16.57], [0.67, 4.15, 17.42], [2.07, 6.46, 18.23], [0.7, 1.86, 19.03], [2.1, 4.17, 19.85], [0.69, 6.49, 20.67], [2.11, 1.88, 21.46], [0.71, 4.2, 22.29], [2.12, 6.51, 23.13], [0.71, 1.9, 23.88], [2.12, 4.21, 24.71], [2.12, 7.25, 2.16], [0.71, 11.94, 3.12], [2.12, 9.63, 4.03], [0.7, 7.32, 4.7], [2.12, 11.96, 5.56], [0.7, 9.66, 6.42], [2.1, 7.36, 7.17], [0.7, 11.98, 8.0], [2.11, 9.69, 8.86], [0.68, 7.38, 9.62], [2.11, 12.01, 10.44], [0.68, 9.72, 11.28], [2.07, 7.43, 12.06], [0.76, 11.98, 12.85], [0.69, 8.87, 14.04], [2.15, 11.01, 15.01], [0.78, 13.34, 15.84], [2.09, 8.74, 16.57], [0.69, 11.05, 17.42], [2.13, 13.38, 18.23], [0.68, 8.77, 19.01], [2.11, 11.09, 19.85], [0.7, 13.41, 20.67], [2.11, 8.8, 21.46], [0.71, 11.12, 22.28], [2.12, 13.43, 23.13], [0.7, 8.82, 23.88], [2.12, 11.13, 24.71], [4.94, 7.25, 2.16], [3.53, 11.94, 3.12], [4.94, 9.63, 4.03], [3.53, 7.32, 4.7], [4.94, 11.96, 5.57], [3.53, 9.65, 6.43], [4.94, 7.36, 7.17], [3.53, 11.98, 8.01], [4.93, 9.69, 8.87], [3.5, 7.38, 9.6], [4.93, 12.0, 10.47], [3.51, 9.74, 11.35], [4.92, 7.46, 11.9], [3.52, 12.1, 12.92], [3.52, 8.66, 14.08], [4.92, 10.95, 14.96], [3.53, 13.37, 15.65], [4.92, 8.72, 16.6], [3.52, 11.07, 17.42], [4.93, 13.39, 18.17], [3.51, 8.78, 19.03], [4.93, 11.1, 19.85], [3.53, 13.41, 20.67], [4.94, 8.8, 21.46], [3.53, 11.12, 22.29], [4.94, 13.43, 23.13], [3.53, 8.81, 23.88], [4.95, 11.13, 24.71], [-2.24, 13.34, 15.83], [-0.73, 13.46, 14.03]], "top_of_the_easiest_route_A": [[-0.71, 11.77, 0.65], [-2.12, 9.58, 1.68], [-2.12, 13.43, 25.64], [-0.71, 8.85, 26.27], [2.12, 4.85, 0.65], [0.71, 2.66, 1.68], [0.71, 6.51, 25.64], [2.12, 1.93, 26.27], [2.12, 11.77, 0.65], [0.71, 9.58, 1.68], [0.71, 13.43, 25.64], [2.12, 8.85, 26.27], [4.94, 11.77, 0.65], [3.53, 9.58, 1.68], [3.53, 13.43, 25.64], [4.94, 8.85, 26.27], [-0.7, 7.24, 2.19], [-2.12, 11.9, 3.13], [-0.71, 9.57, 4.03], [-2.12, 7.26, 4.73], [-0.72, 11.88, 5.57], [-2.13, 9.56, 6.42], [-0.72, 7.25, 7.21], [-2.14, 11.86, 8.01], [-0.73, 9.55, 8.83], [-2.14, 7.23, 9.68], [-0.74, 11.85, 10.42], [-2.15, 9.51, 11.24], [-0.74, 7.28, 12.21], [-2.18, 11.76, 12.76], [-2.16, 8.98, 13.99], [-0.74, 11.13, 14.95], [-2.32, 13.64, 14.86], [-0.74, 8.84, 16.51], [-2.14, 11.18, 17.43], [-0.73, 13.57, 18.59], [-2.15, 8.87, 18.98], [-0.73, 11.14, 19.93], [-2.19, 13.5, 20.76], [-0.72, 8.85, 21.44], [-2.13, 11.17, 22.3], [-0.71, 13.48, 23.14], [-2.12, 8.85, 23.87], [-0.71, 11.16, 24.71], [2.12, 0.32, 2.19], [0.71, 4.99, 3.13], [2.12, 2.65, 4.03], [0.7, 0.34, 4.73], [2.11, 4.96, 5.57], [0.69, 2.63, 6.42], [2.1, 0.33, 7.21], [0.68, 4.93, 8.01], [2.1, 2.62, 8.83], [0.68, 0.31, 9.7], [2.08, 4.93, 10.42], [0.67, 2.63, 11.23], [2.08, 0.35, 12.22], [0.65, 4.94, 12.82], [0.67, 2.28, 13.9], [2.07, 4.3, 15.04], [0.66, 6.62, 15.6], [2.07, 1.95, 16.47], [0.67, 4.26, 17.41], [2.13, 6.59, 18.09], [0.7, 1.99, 18.99], [2.11, 4.29, 19.84], [0.69, 6.57, 20.63], [2.11, 1.97, 21.44], [0.7, 4.26, 22.28], [2.09, 6.56, 23.15], [0.7, 1.94, 23.87], [2.12, 4.23, 24.72], [2.12, 7.24, 2.18], [0.7, 11.9, 3.13], [2.12, 9.57, 4.03], [0.7, 7.26, 4.73], [2.11, 11.88, 5.57], [0.69, 9.56, 6.42], [2.11, 7.24, 7.21], [0.69, 11.86, 8.01], [2.1, 9.54, 8.84], [0.68, 7.23, 9.68], [2.1, 11.85, 10.42], [0.68, 9.51, 11.24], [2.09, 7.26, 12.22], [0.68, 11.76, 12.76], [0.69, 8.97, 13.99], [2.09, 11.22, 15.05], [0.84, 13.64, 14.85], [2.1, 8.87, 16.47], [0.66, 11.17, 17.43], [2.04, 13.51, 18.08], [0.68, 8.87, 18.98], [2.08, 11.21, 19.84], [0.74, 13.5, 20.76], [2.09, 8.89, 21.44], [0.7, 11.17, 22.3], [2.13, 13.48, 23.15], [0.7, 8.85, 23.87], [2.12, 11.15, 24.71], [4.94, 7.24, 2.18], [3.53, 11.91, 3.13], [4.94, 9.57, 4.03], [3.53, 7.26, 4.73], [4.93, 11.88, 5.57], [3.52, 9.56, 6.42], [4.93, 7.24, 7.21], [3.51, 11.86, 8.0], [4.92, 9.54, 8.84], [3.5, 7.23, 9.7], [4.91, 11.86, 10.42], [3.51, 9.54, 11.23], [4.91, 7.26, 12.27], [3.51, 11.86, 12.82], [3.51, 9.2, 13.9], [4.9, 11.21, 15.1], [3.51, 13.54, 15.6], [4.91, 8.53, 16.45], [3.49, 11.18, 17.41], [4.91, 13.5, 18.15], [3.49, 8.91, 18.99], [4.92, 11.19, 19.84], [3.51, 13.49, 20.63], [4.93, 8.88, 21.44], [3.52, 11.18, 22.28], [4.93, 13.47, 23.11], [3.52, 8.86, 23.87], [4.94, 11.16, 24.71], [-0.74, -0.93, 16.44]]}, "notes_on_the_results": {"doubts": ["For Ni in place of Al, with one Al vacancy, at the boundary: at its highest point along [11-1] the two sides have sheared by 0.5 Å, which one defect couldn't do to a wide boundary, so that barrier may depend on the cell's width.", "For Ni as an interstitial, or on a site beside an interstitial Al atom, at the boundary: its highest hop along [11-1] moves 4 atoms at once, by 7.5 Å in all, in a cell only 8.9 Å wide, so its barrier may depend on that width."]}, "run_times": ["search for forms and paths on the learned potential PET-MAD, 28 runs (107 to 129 atoms): 2 to 1,149 s each on 8 vCPUs (AMD EPYC, Intel Xeon).", "search for forms and paths on the learned potential PET-MAD, 2 runs (127 to 129 atoms): 4,423 to 6,933 s each on 16 vCPUs (AMD EPYC, Intel Xeon).", "force constants on the learned potential PET-MAD, from which DFT's optimiser starts, 21 runs (127 to 129 atoms): 36 to 223 s each on 8 vCPUs (AMD EPYC, Intel Xeon).", "r²SCAN relaxations of forms, paths and saddles in the DFT code, 31 runs (127 to 129 atoms): 9 to 82 s each on one H100.", "r²SCAN single point, with a search for lower electronic states, in the DFT code, 23 runs (108 to 129 atoms): 16 to 33 s each on one H100.", "PBEsol stresses of the perfect crystal, for its lattice, in the DFT code (1 atoms): 4 s on 16 vCPUs (AMD EPYC).", "PBEsol single point, with a search for lower electronic states, in the DFT code, 13 runs (107 to 129 atoms): 13 to 22 s each on one H100.", "RPBE stresses of the perfect crystal, for its lattice, in the DFT code (1 atoms): 4 s on 16 vCPUs (AMD EPYC).", "RPBE single point, with a search for lower electronic states, in the DFT code, 14 runs (107 to 129 atoms): 12 to 23 s each on one H100.", "r²SCAN relaxations of forms, paths and saddles in the DFT code, 6 runs (107 to 109 atoms): 96 to 440 s each on 8 vCPUs (AMD EPYC).", "PBEsol single point, with a search for lower electronic states, in the DFT code, 5 runs (107 to 109 atoms): 12 to 16 s each on one H200.", "RPBE single point, with a search for lower electronic states, in the DFT code, 4 runs (107 to 109 atoms): 12 to 20 s each on one H200.", "r²SCAN single point, with a search for lower electronic states, in the DFT code, 5 runs (107 to 109 atoms): 16 to 22 s each on one H200.", "r²SCAN single point, with a search for lower electronic states, in the DFT code (108 atoms): 136 s on 8 vCPUs (AMD EPYC).", "PBEsol single point, with a search for lower electronic states, in the DFT code (108 atoms): 45 s on 8 vCPUs (AMD EPYC).", "RPBE single point, with a search for lower electronic states, in the DFT code (108 atoms): 45 s on 8 vCPUs (AMD EPYC)."]}